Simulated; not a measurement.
{"formula": "LaAg4Al", "space_group": "Cmmm", "property": "orbital make-up of the electronic states", "method": {"name": "r²SCAN, with Löwdin's projections of the states", "program": "our DFT code", "known_error": "In our tests on 61 crystals, our DFT code and VASP agreed within 0.05 eV on a centre and 1 point on a share nine times in ten, but another choice of orbitals often changes a share by 10 to 60% of itself, and typically moves a centre by 0.1 eV, or by 0.3 for an early metal's d and 0.7 for a metal's p."}, "notes": ["Our DFT code projects the states on free atoms' orbitals, made orthogonal by Löwdin's method, and our own script averages over energy, so counts and shares are approximate.", "A shell's centre is the mean energy of the middle 80% of its filled states, over all its element's atoms, and its marks are the means around their 10% and 90% points. Its count includes its share of the bonds, so a formally empty shell has one too.", "Energies are from the Fermi level, and states are counted down to −12 eV, or −17 for La 5d and Al 3p. A shell may have gaps between its marks, so its centre is a mean and needn't be a level. Weight in a distant band can pull a mark far out, and the centre too.", "Densities of states are of both spins, and are converged to about 5%, except beside narrow peaks and in dips. Those at the Fermi level are averaged over about 0.1 eV, so beside a steep edge they take in its tail.", "The rest of the states lies in shells that aren't named, such as most elements' outer s, or in no orbital, as between the atoms. Most metals' empty p shells aren't projected on, so their neighbours' counts and shares take in part of that weight.", "The d shell of La is wide enough to take in part of the neighbours' states, so its weight in the filled states and at the Fermi level can be too high.", "The f shell of La is empty in the free atom, so its count is mixed in from other states, and its weight in the filled states and at the Fermi level depends much on the projection."], "values": {"filled_shells": {"La 5d": {"electrons_per_atom": 2.3, "centre_eV": -2.1, "lower_mark_eV": -5.9, "upper_mark_eV": -0.2}, "La 4f": {"electrons_per_atom": 0.1, "centre_eV": -2.27, "lower_mark_eV": -5.7, "upper_mark_eV": -0.1}, "Ag 4d": {"electrons_per_atom": 9.8, "centre_eV": -5.11, "lower_mark_eV": -6.2, "upper_mark_eV": -4.0}, "Al 3p": {"electrons_per_atom": 2.7, "centre_eV": -2.67, "lower_mark_eV": -6.1, "upper_mark_eV": -0.4}}, "states_at_the_fermi_level_per_eV_per_atom": 0.44, "mean_states_per_eV_per_atom_in_ranges_from_the_fermi_level": {"−1.5 to 0 eV": 0.45, "−0.3 to 0 eV": 0.46, "0 to 0.3 eV": 0.45, "0 to 1.5 eV": 0.45}, "shares_at_the_fermi_level_percent": {"La 5d": 40, "Al 3p": 22, "Ag 4d": 8, "La 4f": 4, "the rest": 26}, "states_at_the_fermi_level_per_eV_per_atom_of_its_element": {"La 5d": 1.06, "La 4f": 0.097, "Ag 4d": 0.054, "Al 3p": 0.57}}, "structure": {"cell": {"a": 5.729, "b": 9.381, "c": 4.61}, "sites": [["La", "2a", 0, 0, 0], ["Ag", "4f", 0.25, 0.25, 0.5], ["Ag", "4i", 0, 0.3429, 0], ["Al", "2c", 0.5, 0, 0.5]], "relaxed_in": "r²SCAN", "starting_structure": "a guess, made by putting other elements into another crystal's structure, and relaxing or resizing it with learned potentials"}, "ground_state": {"method": "r²SCAN", "program": "our DFT code", "energy_above_hull_meV_per_atom": 7, "magnetic_order": "none"}, "notes_on_the_results": {"notes": ["Within 1.5 eV of the Fermi level the density of states, per eV and atom and averaged over about 0.1 eV, is highest (0.64) at −0.50 eV. Within 1.5 eV of the Fermi level it is lowest (0.30) at the lower end of that range."]}, "run_times": {"this_property": ["Our DFT code, r²SCAN single point with density of states (6 atoms, 392 k-points, 14×14×14 k-mesh for the density of states): 19 s on 16 vCPUs (AMD EPYC)."]}}